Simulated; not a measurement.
{"series": "On the (110) face of a rutile difluoride, a metal atom takes 1 py", "what_changes": "the compound", "about": "These values are gathered from the members' own records, and the series may have further members that aren't given here. A pair of members is compared in the methods that have both. The methods disagree on it if two put it in opposite orders, each by more than any stated margin, and it's otherwise too close to tell if one is within that margin. Signs are counted likewise. A percentage is null where the mean size is within the margin. Agreement between methods doesn't show that they're right.", "quantities": [{"quantity": "the energy to take up the last ligand, in eV", "methods_and_checks": ["A model of a step in thermal atomic layer etching. Materials and reagents are varied systematically, so this pair needn't be a known or workable etch. Each value is the energy of its equation's right side less the left, so a large positive one is a very unfavourable step. What isn't in square brackets is a gas. Each gas is the one written molecule, though some would condense or form dimers, as those of Al and Ga do strongly. Plane-wave PAW DFT, with no zero-point terms. Learned potentials proposed the structures, r²SCAN+rVV10 converged them, and any other method is a single point on those. RPBE has no dispersion term, so can put a state that dispersion binds, as it does a large adsorbed molecule, far too high. This sort of step hasn't been checked against measurements on surfaces. With two or more ligands on the atom, one search alone can miss a far lower form. "], "members": [{"member": "MgF₂", "note": "[surface] + pyridine → [Mg with 1 py]. py is pyridine.", "r²SCAN+rVV10": -1.52, "HSE06-D3(BJ)": -1.52, "rev-vdW-DF2": -1.36, "RPBE": -0.69, "ωB97M-V": -1.5}, {"member": "NiF₂", "note": "[surface] + pyridine → [Ni with 1 py]. py is pyridine.", "r²SCAN+rVV10": -2.01, "HSE06-D3(BJ)": -1.83, "rev-vdW-DF2": -1.85, "RPBE": -0.95, "ωB97M-V": -1.91}, {"member": "ZnF₂", "note": "[surface] + pyridine → [Zn with 1 py]. py is pyridine.", "r²SCAN+rVV10": -1.75, "HSE06-D3(BJ)": -1.63, "rev-vdW-DF2": -1.55, "RPBE": -0.73, "ωB97M-V": -1.68}], "agreement": {"margin": 0.03, "all methods but RPBE": {"on_each_member's_sign": {"agree": 3, "disagree": 0}, "on_each_pair's_order": {"agree": 3, "disagree": 0}}, "all methods": {"on_each_member's_sign": {"agree": 3, "disagree": 0}, "on_each_pair's_order": {"agree": 3, "disagree": 0}}, "HSE06-D3(BJ) against r²SCAN+rVV10": {"on_each_member's_sign": {"agree": 3, "disagree": 0}, "on_each_pair's_order": {"agree": 3, "disagree": 0}, "mean_difference": 0.1, "mean_absolute_difference_as_percent_of_the_mean_size": 5.7, "mean_absolute_difference_in_changes_between_members_as_percent_of_their_mean_size": 36.7}, "rev-vdW-DF2 against r²SCAN+rVV10": {"on_each_member's_sign": {"agree": 3, "disagree": 0}, "on_each_pair's_order": {"agree": 3, "disagree": 0}, "mean_difference": 0.173, "mean_absolute_difference_as_percent_of_the_mean_size": 9.8, "mean_absolute_difference_in_changes_between_members_as_percent_of_their_mean_size": 8.2}, "ωB97M-V against r²SCAN+rVV10": {"on_each_member's_sign": {"agree": 3, "disagree": 0}, "on_each_pair's_order": {"agree": 3, "disagree": 0}, "mean_difference": 0.0633, "mean_absolute_difference_as_percent_of_the_mean_size": 3.6, "mean_absolute_difference_in_changes_between_members_as_percent_of_their_mean_size": 16.3}, "RPBE against r²SCAN+rVV10": {"on_each_member's_sign": {"agree": 3, "disagree": 0}, "on_each_pair's_order": {"agree": 3, "disagree": 0}, "mean_difference": 0.97, "mean_absolute_difference_as_percent_of_the_mean_size": 55.1, "mean_absolute_difference_in_changes_between_members_as_percent_of_their_mean_size": 46.9}}}, {"quantity": "the energy for the atom to leave with its ligands, in eV", "methods_and_checks": ["A model of a step in thermal atomic layer etching. Materials and reagents are varied systematically, so this pair needn't be a known or workable etch. Each value is the energy of its equation's right side less the left, so a large positive one is a very unfavourable step. What isn't in square brackets is a gas. Each gas is the one written molecule, though some would condense or form dimers, as those of Al and Ga do strongly. Plane-wave PAW DFT, with no zero-point terms. Learned potentials proposed the structures, r²SCAN+rVV10 converged them, and any other method is a single point on those. RPBE has no dispersion term, so can put a state that dispersion binds, as it does a large adsorbed molecule, far too high. This sort of step hasn't been checked against measurements on surfaces. With two or more ligands on the atom, one search alone can miss a far lower form. "], "members": [{"member": "MgF₂", "note": "[Mg with 1 py] → [vacancy] + MgF₂(py). In r²SCAN+rVV10 the vacancy can heal by 1.0 eV.", "r²SCAN+rVV10": 6.23, "HSE06-D3(BJ)": 6.01, "rev-vdW-DF2": 5.42, "RPBE": 3.89, "ωB97M-V": 6.01}, {"member": "NiF₂", "note": "[Ni with 1 py] → [vacancy] + NiF₂(py). In r²SCAN+rVV10 the vacancy can heal by 0.9 eV. HSE06-D3(BJ) is less sure here.", "r²SCAN+rVV10": 5.97, "HSE06-D3(BJ)": 5.42, "rev-vdW-DF2": 4.57, "RPBE": 2.62, "ωB97M-V": 5.91}, {"member": "ZnF₂", "note": "[Zn with 1 py] → [vacancy] + ZnF₂(py). In r²SCAN+rVV10 the vacancy can heal by 0.7 eV.", "r²SCAN+rVV10": 4.58, "HSE06-D3(BJ)": 4.09, "rev-vdW-DF2": 3.61, "RPBE": 1.79, "ωB97M-V": 4.39}], "agreement": {"margin": 0.03, "all methods but RPBE": {"on_each_member's_sign": {"agree": 3, "disagree": 0}, "on_each_pair's_order": {"agree": 3, "disagree": 0}}, "all methods": {"on_each_member's_sign": {"agree": 3, "disagree": 0}, "on_each_pair's_order": {"agree": 3, "disagree": 0}}, "HSE06-D3(BJ) against r²SCAN+rVV10": {"on_each_member's_sign": {"agree": 3, "disagree": 0}, "on_each_pair's_order": {"agree": 3, "disagree": 0}, "mean_difference": -0.42, "mean_absolute_difference_as_percent_of_the_mean_size": 7.5, "mean_absolute_difference_in_changes_between_members_as_percent_of_their_mean_size": 20.0}, "rev-vdW-DF2 against r²SCAN+rVV10": {"on_each_member's_sign": {"agree": 3, "disagree": 0}, "on_each_pair's_order": {"agree": 3, "disagree": 0}, "mean_difference": -1.06, "mean_absolute_difference_as_percent_of_the_mean_size": 19.0, "mean_absolute_difference_in_changes_between_members_as_percent_of_their_mean_size": 35.8}, "ωB97M-V against r²SCAN+rVV10": {"on_each_member's_sign": {"agree": 3, "disagree": 0}, "on_each_pair's_order": {"agree": 3, "disagree": 0}, "mean_difference": -0.157, "mean_absolute_difference_as_percent_of_the_mean_size": 2.8, "mean_absolute_difference_in_changes_between_members_as_percent_of_their_mean_size": 9.7}, "RPBE against r²SCAN+rVV10": {"on_each_member's_sign": {"agree": 3, "disagree": 0}, "on_each_pair's_order": {"agree": 3, "disagree": 0}, "mean_difference": -2.83, "mean_absolute_difference_as_percent_of_the_mean_size": 50.5, "mean_absolute_difference_in_changes_between_members_as_percent_of_their_mean_size": 61.2}}}, {"quantity": "the energy of the whole removal from this site, in eV", "methods_and_checks": ["A model of a step in thermal atomic layer etching. Materials and reagents are varied systematically, so this pair needn't be a known or workable etch. Each value is the energy of its equation's right side less the left, so a large positive one is a very unfavourable step. What isn't in square brackets is a gas. Each gas is the one written molecule, though some would condense or form dimers, as those of Al and Ga do strongly. Plane-wave PAW DFT, with no zero-point terms. Learned potentials proposed the structures, r²SCAN+rVV10 converged them, and any other method is a single point on those. RPBE has no dispersion term, so can put a state that dispersion binds, as it does a large adsorbed molecule, far too high. This sort of step hasn't been checked against measurements on surfaces. With two or more ligands on the atom, one search alone can miss a far lower form. "], "members": [{"member": "MgF₂", "note": "[surface] + pyridine → [vacancy] + MgF₂(py). In r²SCAN+rVV10 the vacancy can heal by 1.0 eV.", "r²SCAN+rVV10": 4.71, "HSE06-D3(BJ)": 4.49, "rev-vdW-DF2": 4.05, "RPBE": 3.21, "ωB97M-V": 4.51}, {"member": "NiF₂", "note": "[surface] + pyridine → [vacancy] + NiF₂(py). In r²SCAN+rVV10 the vacancy can heal by 0.9 eV. HSE06-D3(BJ) is less sure here.", "r²SCAN+rVV10": 3.96, "HSE06-D3(BJ)": 3.59, "rev-vdW-DF2": 2.71, "RPBE": 1.67, "ωB97M-V": 4.0}, {"member": "ZnF₂", "note": "[surface] + pyridine → [vacancy] + ZnF₂(py). In r²SCAN+rVV10 the vacancy can heal by 0.7 eV.", "r²SCAN+rVV10": 2.83, "HSE06-D3(BJ)": 2.46, "rev-vdW-DF2": 2.06, "RPBE": 1.06, "ωB97M-V": 2.71}], "agreement": {"margin": 0.03, "all methods but RPBE": {"on_each_member's_sign": {"agree": 3, "disagree": 0}, "on_each_pair's_order": {"agree": 3, "disagree": 0}}, "all methods": {"on_each_member's_sign": {"agree": 3, "disagree": 0}, "on_each_pair's_order": {"agree": 3, "disagree": 0}}, "HSE06-D3(BJ) against r²SCAN+rVV10": {"on_each_member's_sign": {"agree": 3, "disagree": 0}, "on_each_pair's_order": {"agree": 3, "disagree": 0}, "mean_difference": -0.32, "mean_absolute_difference_as_percent_of_the_mean_size": 8.3, "mean_absolute_difference_in_changes_between_members_as_percent_of_their_mean_size": 8.0}, "rev-vdW-DF2 against r²SCAN+rVV10": {"on_each_member's_sign": {"agree": 3, "disagree": 0}, "on_each_pair's_order": {"agree": 3, "disagree": 0}, "mean_difference": -0.893, "mean_absolute_difference_as_percent_of_the_mean_size": 23.3, "mean_absolute_difference_in_changes_between_members_as_percent_of_their_mean_size": 31.4}, "ωB97M-V against r²SCAN+rVV10": {"on_each_member's_sign": {"agree": 3, "disagree": 0}, "on_each_pair's_order": {"agree": 3, "disagree": 0}, "mean_difference": -0.0933, "mean_absolute_difference_as_percent_of_the_mean_size": 3.1, "mean_absolute_difference_in_changes_between_members_as_percent_of_their_mean_size": 12.8}, "RPBE against r²SCAN+rVV10": {"on_each_member's_sign": {"agree": 3, "disagree": 0}, "on_each_pair's_order": {"agree": 3, "disagree": 0}, "mean_difference": -1.85, "mean_absolute_difference_as_percent_of_the_mean_size": 48.3, "mean_absolute_difference_in_changes_between_members_as_percent_of_their_mean_size": 42.0}}}, {"quantity": "the energy of the whole removal from the bulk crystal, in eV", "methods_and_checks": ["A model of a step in thermal atomic layer etching. Materials and reagents are varied systematically, so this pair needn't be a known or workable etch. Each value is the energy of its equation's right side less the left, so a large positive one is a very unfavourable step. What isn't in square brackets is a gas. Each gas is the one written molecule, though some would condense or form dimers, as those of Al and Ga do strongly. Plane-wave PAW DFT, with no zero-point terms. Learned potentials proposed the structures, r²SCAN+rVV10 converged them, and any other method is a single point on those. RPBE has no dispersion term, so can put a state that dispersion binds, as it does a large adsorbed molecule, far too high. This sort of step hasn't been checked against measurements on surfaces. With two or more ligands on the atom, one search alone can miss a far lower form. "], "members": [{"member": "MgF₂", "note": "[Mg's share of the crystal] + pyridine → MgF₂(py).", "r²SCAN+rVV10": 2.88, "HSE06-D3(BJ)": 2.77, "rev-vdW-DF2": 2.45, "RPBE": 1.87, "ωB97M-V": 2.74}, {"member": "NiF₂", "note": "[Ni's share of the crystal] + pyridine → NiF₂(py).", "r²SCAN+rVV10": 1.99, "HSE06-D3(BJ)": 1.77, "rev-vdW-DF2": 1.19, "RPBE": 0.58, "ωB97M-V": 2.01}, {"member": "ZnF₂", "note": "[Zn's share of the crystal] + pyridine → ZnF₂(py).", "r²SCAN+rVV10": 1.66, "HSE06-D3(BJ)": 1.45, "rev-vdW-DF2": 1.14, "RPBE": 0.51, "ωB97M-V": 1.58}], "agreement": {"margin": 0.03, "all methods but RPBE": {"on_each_member's_sign": {"agree": 3, "disagree": 0}, "on_each_pair's_order": {"agree": 3, "disagree": 0}}, "all methods": {"on_each_member's_sign": {"agree": 3, "disagree": 0}, "on_each_pair's_order": {"agree": 3, "disagree": 0}}, "HSE06-D3(BJ) against r²SCAN+rVV10": {"on_each_member's_sign": {"agree": 3, "disagree": 0}, "on_each_pair's_order": {"agree": 3, "disagree": 0}, "mean_difference": -0.18, "mean_absolute_difference_as_percent_of_the_mean_size": 8.3, "mean_absolute_difference_in_changes_between_members_as_percent_of_their_mean_size": 9.0}, "rev-vdW-DF2 against r²SCAN+rVV10": {"on_each_member's_sign": {"agree": 3, "disagree": 0}, "on_each_pair's_order": {"agree": 3, "disagree": 0}, "mean_difference": -0.583, "mean_absolute_difference_as_percent_of_the_mean_size": 26.8, "mean_absolute_difference_in_changes_between_members_as_percent_of_their_mean_size": 30.3}, "ωB97M-V against r²SCAN+rVV10": {"on_each_member's_sign": {"agree": 3, "disagree": 0}, "on_each_pair's_order": {"agree": 3, "disagree": 0}, "mean_difference": -0.0667, "mean_absolute_difference_as_percent_of_the_mean_size": 3.7, "mean_absolute_difference_in_changes_between_members_as_percent_of_their_mean_size": 13.1}, "RPBE against r²SCAN+rVV10": {"on_each_member's_sign": {"agree": 3, "disagree": 0}, "on_each_pair's_order": {"agree": 3, "disagree": 0}, "mean_difference": -1.19, "mean_absolute_difference_as_percent_of_the_mean_size": 54.7, "mean_absolute_difference_in_changes_between_members_as_percent_of_their_mean_size": 32.8}}}]}